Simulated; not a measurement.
{"title": "Ordered monolayers of R–SH (R = octadecyl) on bare hexagonal La₂O₃(0001)", "method": "Plane-wave PAW DFT in VASP 6.6.1, at 0 K with no vibrations. rev-vdW-DF2 relaxed the structures, and r²SCAN+rVV10, optB88-vdW and BEEF-vdW are single points on those. The three vdW-DFs use VASP's recommended PAW datasets at 500 eV, and r²SCAN+rVV10 harder ones at 600 eV. The single points have real-space projectors, a dipole correction and on a metal a finer mesh of k-points than the relaxations. Smearing is Gaussian, of 0.15 eV on a metal and otherwise 0.03, and energies are extrapolated to none. At each density, rigid molecules with extended chains were packed from random starts, the learned potential PET-MAD-S with D3 relaxed and varied the best of those, and DFT relaxed the lowest few. The free molecule is the lowest of up to four conformers, with its chain extended. A second search on the potential began from the lowest arrangements of the heads and their protons that it had found with ethyl tails. Where a layer seemed to lie too high it had a further start, which was built from a like layer with another tail or on a like face, or came from a longer search on the potential.", "known_errors": "This kind of calculation missed our marks against measured monolayers, each of which was compared at its measured density, or else at the one with the lowest energy per molecule. For 33 layers the change of work function was off by 0.5 to 0.6 eV (69 to 87%, by the functional), mostly too negative, which is about as poor as guessing one value. Only 8 of those were measured from a clean face, and there rev-vdW-DF2 was off by 0.4 eV (56%). The tilts of 22 were off by 23° (109%), mostly too large. The thicknesses of 13 were off by 18%, and the densities of 18 by 19%, both mostly too small. The energies are unchecked. A second, harder search of 55 random layers found a packing over 0.1 eV lower for 3 of them, by up to 0.3 eV (16%). It moved their changes of work function, which depend strongly on the packing, by about 0.14 eV (12%) on average, and by up to 1.6 eV. Finer k-points moved 16 layers' energies by at most 0.02 eV (0.3% on average). The layer is a perfect crystal with at most three molecules in its cell, on a flat face. So small a cell can space the heads unevenly, which overstates a layer's crowding. A real layer has disordered chains, domains and pinholes, and may rebuild the face, as thiolates do on Cu, Ag and Au by binding adatoms. The search started from the stated form of the head, with acidic protons free to move, so another form may be lower. No barrier to forming the layer, or to its falling apart, was calculated. The energies leave out the entropy that a gas loses on binding, and any solvent, so they don't by themselves say which density forms. ", "face": {"name": "bare hexagonal La₂O₃(0001)", "made": "The slab was cut from the bulk crystal, with 2 layers of five planes, of which the lowest is held. Its back is bare and relaxed. It keeps the lattice constants of r²SCAN+rVV10, and was relaxed again in each layer's own cell."}, "molecule": {"formula": "C₁₈H₃₈S", "smiles": "SCCCCCCCCCCCCCCCCCC", "R": "octadecyl"}, "equation": "R–SH → RS* + H*", "notation": "* marks what is on the face, and a negative energy is downhill from the clean face and the gas. The H* is on one of the face's anions. A tilt is from the face's normal, and the thickness runs from the clean face's highest atom to each molecule's highest, both other than H, and is averaged over the cell's molecules. The change of work function is that of the vacuum level over the face, against that under the slab. It leaves out band bending.", "layers": [{"molecules_per_nm²": 4.99, "area_per_molecule_Å²": 20.0, "molecules_in_the_cell": 2, "k_points": "3×3", "energy_per_area_in_rev-vdW-DF2_eV_per_nm²": -9.7, "thickness_Å": 20.0, "gauche_bonds_within_the_cell's_tails": 0, "each_molecule's_bonds_to_the_face_Å": ["S–La 3.05, S–La 3.19, S–La 3.30", "S–La 2.86, S–La 2.99, S–La 3.02"], "packings_relaxed_with_the_potential": 463, "DFT's_other_packings_above_it_eV_per_molecule": [0.01, 0.03, 0.07], "notes_on_the_results": {"doubts": ["One of the face's O has moved by 1.0 Å under the layer, and the values include that change of the face."]}}, {"molecules_per_nm²": 3.74, "area_per_molecule_Å²": 26.7, "molecules_in_the_cell": 2, "k_points": "2×3", "energy_per_area_in_rev-vdW-DF2_eV_per_nm²": -10.3, "thickness_Å": 17.4, "gauche_bonds_within_the_cell's_tails": 0, "each_molecule's_bonds_to_the_face_Å": ["S–La 3.06, S–La 3.08, S–La 3.14"], "packings_relaxed_with_the_potential": 460, "DFT's_other_packings_above_it_eV_per_molecule": [0.11, 0.21, 0.25], "notes_on_the_results": {"doubts": ["One of the face's O has moved by 2.4 Å under the layer, and the values include that change of the face."]}}, {"molecules_per_nm²": 2.99, "area_per_molecule_Å²": 33.4, "molecules_in_the_cell": 2, "k_points": "2×3", "energy_per_area_in_rev-vdW-DF2_eV_per_nm²": -7.5, "thickness_Å": 14.0, "gauche_bonds_within_the_cell's_tails": 0, "each_molecule's_bonds_to_the_face_Å": ["S–La 3.01, S–La 3.03", "S–La 2.97, S–La 3.14, S–La 3.27"], "packings_relaxed_with_the_potential": 414, "DFT's_other_packings_above_it_eV_per_molecule": [0.12, 0.24], "notes_on_the_results": {"doubts": ["One of the face's O has moved by 1.2 Å under the layer, and the values include that change of the face."]}}], "between_the_densities": {"molecules_per_nm²_with_the_lowest_energy_per_molecule": {"rev-vdW-DF2": 3.74, "r²SCAN+rVV10": 3.74, "optB88-vdW": 3.74, "BEEF-vdW": 3.74}, "one_density_is_within_0.05_eV_of_the_lowest_in_every_method": true, "energy_of_each_added_molecule_eV": {"from 2.99 to 3.74 per nm²": {"rev-vdW-DF2": -3.7, "r²SCAN+rVV10": -3.7, "optB88-vdW": -4.3, "BEEF-vdW": -3.4}}, "note": "An added molecule's energy is a small difference between two layers, which magnifies their errors several times."}, "structure_of_one_layer": {"molecules_per_nm²": 3.74, "cell_Å": [[-7.857, 0.0, 0.0], [0.0, -6.805, 0.0], [0.0, 0.0, 54.0]], "atoms_Å": ["O -3.93 -2.27 1.00 held", "La -5.89 -1.14 1.60 held", "O -1.97 -3.40 3.11 held", "La -3.93 -2.27 4.59 held", "O -5.90 -1.14 5.24 held", "O -4.02 -2.33 7.07", "La -5.80 -1.04 7.72", "O -1.35 -0.84 10.07", "La -3.80 -2.15 10.66", "O -6.08 -1.34 10.14", "O -0.00 -2.27 1.00 held", "La -1.97 -1.14 1.60 held", "O -5.90 -3.40 3.11 held", "La -0.00 -2.27 4.59 held", "O -1.97 -1.14 5.24 held", "O 0.07 -2.22 7.14", "La -2.03 -1.23 7.75", "O -3.84 -0.05 9.05", "La -0.05 -2.47 11.01", "O -2.11 -3.41 12.06", "O -1.97 -5.67 1.00 held", "La -3.93 -4.54 1.60 held", "O -0.00 0.00 3.11 held", "La -1.97 -5.67 4.59 held", "O -3.93 -4.54 5.24 held", "O -1.89 -5.73 7.07", "La -3.87 -4.63 7.75", "O -4.55 -4.25 10.08", "La -2.12 -5.55 10.66", "O -3.80 -6.82 12.07", "O -5.89 -5.67 1.00 held", "La -0.00 -4.54 1.60 held", "O -3.93 0.00 3.11 held", "La -5.90 -5.67 4.59 held", "O -0.00 -4.54 5.24 held", "O -5.98 -5.62 7.13", "La -0.10 -4.44 7.71", "O -2.06 -3.45 9.05", "La -5.86 -5.87 11.02", "O 0.18 -4.74 10.14", "S -8.23 -6.84 12.84", "C -8.00 -6.25 14.56", "C -8.81 -5.00 14.89", "C -8.57 -4.53 16.32", "C -9.10 -3.13 16.65", "C -8.61 -2.67 18.02", "C -8.94 -1.22 18.38", "C -8.33 -0.80 19.71", "C -8.59 0.66 20.09", "C -7.97 1.05 21.43", "C -8.23 2.50 21.82", "C -7.61 2.89 23.16", "C -7.88 4.34 23.56", "C -7.26 4.73 24.90", "C -7.52 6.18 25.29", "C -6.91 6.56 26.64", "C -7.18 8.00 27.05", "C -6.62 8.36 28.43", "C -6.95 9.79 28.86", "H -6.93 -6.04 14.72", "H -8.28 -7.07 15.25", "H -9.89 -5.20 14.72", "H -8.52 -4.20 14.18", "H -7.48 -4.54 16.51", "H -9.00 -5.26 17.03", "H -10.21 -3.13 16.62", "H -8.77 -2.42 15.87", "H -9.02 -3.34 18.80", "H -7.51 -2.79 18.06", "H -8.56 -0.55 17.58", "H -10.04 -1.07 18.40", "H -7.24 -0.98 19.68", "H -8.72 -1.46 20.51", "H -8.19 1.32 19.30", "H -9.68 0.85 20.12", "H -6.87 0.87 21.39", "H -8.36 0.38 22.22", "H -7.83 3.17 21.03", "H -9.32 2.68 21.86", "H -6.52 2.71 23.12", "H -8.00 2.22 23.95", "H -7.49 5.01 22.77", "H -8.97 4.51 23.60", "H -6.16 4.55 24.85", "H -7.64 4.06 25.69", "H -7.13 6.85 24.50", "H -8.61 6.36 25.32", "H -5.81 6.39 26.60", "H -7.29 5.88 27.42", "H -6.76 8.69 26.30", "H -8.28 8.18 27.05", "H -5.53 8.21 28.43", "H -7.02 7.64 29.18", "H -6.52 10.51 28.15", "H -8.04 9.95 28.88", "H -6.55 10.02 29.86", "S -5.55 -3.44 12.85", "C -5.84 -2.88 14.57", "C -5.01 -1.66 14.94", "C -5.29 -1.16 16.36", "C -4.58 0.15 16.71", "C -5.02 0.71 18.07", "C -4.30 2.00 18.45", "C -4.80 2.61 19.76", "C -4.02 3.86 20.18", "C -4.55 4.52 21.45", "C -3.73 5.74 21.87", "C -4.26 6.44 23.13", "C -3.44 7.65 23.55", "C -3.95 8.33 24.82", "C -3.13 9.55 25.24", "C -3.62 10.18 26.55", "C -2.83 11.43 26.95", "C -3.29 12.04 28.28", "C -2.52 13.30 28.65", "H -5.62 -3.72 15.26", "H -6.91 -2.63 14.69", "H -5.23 -0.85 14.22", "H -3.93 -1.89 14.83", "H -5.01 -1.94 17.10", "H -6.39 -1.02 16.48", "H -4.79 0.90 15.92", "H -3.49 -0.01 16.70", "H -6.11 0.89 18.05", "H -4.85 -0.05 18.85", "H -3.21 1.81 18.52", "H -4.43 2.74 17.63", "H -4.75 1.86 20.57", "H -5.88 2.87 19.66", "H -2.96 3.59 20.32", "H -4.04 4.60 19.35", "H -4.55 3.78 22.28", "H -5.60 4.82 21.30", "H -2.68 5.44 22.04", "H -3.71 6.47 21.04", "H -4.29 5.71 23.96", "H -5.31 6.75 22.96", "H -2.38 7.35 23.70", "H -3.42 8.39 22.72", "H -3.96 7.59 25.64", "H -5.01 8.63 24.67", "H -2.07 9.26 25.35", "H -3.16 10.30 24.43", "H -3.56 9.43 27.36", "H -4.69 10.44 26.45", "H -1.76 11.19 27.01", "H -2.93 12.19 26.15", "H -3.18 11.28 29.08", "H -4.37 12.26 28.22", "H -1.45 13.09 28.76", "H -2.63 14.07 27.86", "H -2.88 13.74 29.59", "H -3.46 -6.90 12.98", "H -2.44 -3.49 12.98"]}, "run_times": ["rev-vdW-DF2 relaxation of a molecule in VASP, with the learned potential PET-MAD-S choosing the steps, 2 runs (57 atoms): 484 to 577 s each on 32 vCPUs (AMD EPYC).", "single points of a molecule in VASP, in rev-vdW-DF2, optB88-vdW, BEEF-vdW (57 atoms): 556 s on 32 vCPUs (AMD EPYC).", "single points of a molecule in VASP, in r²SCAN+rVV10 (57 atoms): 564 s on 32 vCPUs (AMD EPYC).", "search over packings with the learned potential PET-MAD-S and D3, 21 runs (48 to 164 atoms): 265 to 2,366 s each on 32 vCPUs (AMD EPYC, Intel Xeon).", "rev-vdW-DF2 relaxation in VASP, with the learned potential PET-MAD-S choosing the steps, 11 runs (144 to 164 atoms): 1,633 to 6,980 s each on 32 vCPUs (AMD EPYC, Intel Xeon).", "rev-vdW-DF2 relaxation in VASP, with the learned potential PET-MAD-S choosing the steps, 7 runs (30 to 50 atoms): 1,148 to 4,291 s each on 16 vCPUs (AMD EPYC, Intel Xeon).", "single points in VASP, in rev-vdW-DF2, optB88-vdW, BEEF-vdW, 3 runs (144 to 164 atoms): 1,657 to 2,398 s each on 32 vCPUs (AMD EPYC, Intel Xeon).", "single points in VASP, in r²SCAN+rVV10, 6 runs (30 to 164 atoms): 1,044 to 4,334 s each on 32 vCPUs (AMD EPYC, Intel Xeon).", "single points in VASP, in rev-vdW-DF2, with spin, 3 runs (144 to 164 atoms): 1,210 to 2,223 s each on 32 vCPUs (AMD EPYC, Intel Xeon).", "single points in VASP, in rev-vdW-DF2, optB88-vdW, BEEF-vdW, 3 runs (30 to 50 atoms): 1,658 to 3,303 s each on 16 vCPUs (AMD EPYC, Intel Xeon)."]}